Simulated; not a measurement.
{"series": "Adsorption of the methylaluminium chlorides on hydroxylated wurtzite ZnO(0001), with 5.6 bridging OH per nm², beyond DFT", "what_changes": "the number of Cl", "about": "These values are gathered from the members' own records, and the series may have further members that aren't given here. A pair of members is compared in the methods that have both. The methods disagree on it if two put it in opposite orders, each by more than any stated margin, and it's otherwise too close to tell if one is within that margin. Signs are counted likewise. A percentage is null where the mean size is within the margin. Agreement between methods doesn't show that they're right.", "quantities": [{"quantity": "adsorption energy, in eV", "methods_and_checks": ["Plane-wave PAW DFT, with one adsorbate in a periodic slab's cell. A learned potential proposed the poses, r²SCAN+rVV10 relaxed the best, and the other functionals took its lowest structure, which they relaxed again on metals and left as it was elsewhere, so another form may be lower in them. Each value is for the lowest structure found in which the adsorbate stays whole, counted from the clean slab and the free adsorbate, and is negative for binding. A member that reacted in every start, or in effect in its lowest structure, is missing. Reactions weren't searched for and no barrier was calculated, so a member with no remark on a lower product may be only metastable too. Members can also differ in their cell, as each one's coverage shows, and unlike surfaces in their slab's thickness and in how fully they're ended. The methods beyond DFT are single points on r²SCAN+rVV10's structures. The RPA takes the whole slab and PBEsol's orbitals, and rSE adds renormalised single excitations. A CCSD(T)-corrected value is RPA+rSE's on the slab, or failing that r²SCAN+rVV10's, plus CCSD(T)'s difference from it on a capped cluster."], "members": [{"member": "AlMe3", "note": "0.9 per nm²; Al bonded to the surface's O at 1.86 Å, with 2 Al–C bonds much stretched, with 5 Zn–O bonds of the slab opened; counted from the monomer, though its vapour can be largely dimers; the search also met a lower product of a reaction, at -3.37 eV in r²SCAN+rVV10; in r²SCAN+rVV10 its class is unchecked against measurements; its own record has a doubt; in RPA+rSE its class is unchecked against measurements", "RPA+rSE": -1.95, "RPA": -1.72, "r²SCAN+rVV10": -2.31, "rev-vdW-DF2": -1.93, "RPBE-D3": -2.37, "HSE06-D3": -2.34, "ωB97M-V": -2.26}, {"member": "AlMe2Cl", "note": "0.9 per nm²; Al bonded to the surface's O at 1.77 Å, with 5 Zn–O bonds of the slab opened; counted from the monomer, though its vapour can be largely dimers; the search also met a lower product of a reaction, at -3.97 eV in r²SCAN+rVV10; in r²SCAN+rVV10 its class is unchecked against measurements; in RPA+rSE its class is unchecked against measurements", "RPA+rSE": -2.92, "RPA": -2.86, "r²SCAN+rVV10": -3.19, "rev-vdW-DF2": -2.78, "RPBE-D3": -2.91, "HSE06-D3": -3.32, "ωB97M-V": -3.14}, {"member": "AlCl3", "note": "0.9 per nm²; Al bonded to the surface's O at 1.80 Å, with 1 Al–Cl bond much stretched, with 4 Zn–O bonds of the slab opened; counted from the monomer, though its vapour can be largely dimers; the search also met a lower product of a reaction, at -4.99 eV in r²SCAN+rVV10; in r²SCAN+rVV10 its class is unchecked against measurements; its own record has a doubt; in RPA+rSE its class is unchecked against measurements", "RPA+rSE": -3.62, "RPA": -3.65, "r²SCAN+rVV10": -3.95, "rev-vdW-DF2": -3.51, "RPBE-D3": -3.5, "HSE06-D3": -4.16, "ωB97M-V": -3.96}], "agreement": {"margin": 0.05, "all methods": {"on_each_member's_sign": {"agree": 3, "disagree": 0}, "on_each_pair's_order": {"agree": 3, "disagree": 0}}, "RPA against RPA+rSE": {"on_each_member's_sign": {"agree": 3, "disagree": 0}, "on_each_pair's_order": {"agree": 3, "disagree": 0}, "mean_difference": 0.0867, "mean_absolute_difference_as_percent_of_the_mean_size": 3.8, "mean_absolute_difference_in_changes_between_members_as_percent_of_their_mean_size": 15.6}, "r²SCAN+rVV10 against RPA+rSE": {"on_each_member's_sign": {"agree": 3, "disagree": 0}, "on_each_pair's_order": {"agree": 3, "disagree": 0}, "mean_difference": -0.32, "mean_absolute_difference_as_percent_of_the_mean_size": 11.3, "mean_absolute_difference_in_changes_between_members_as_percent_of_their_mean_size": 5.4}, "rev-vdW-DF2 against RPA+rSE": {"on_each_member's_sign": {"agree": 3, "disagree": 0}, "on_each_pair's_order": {"agree": 3, "disagree": 0}, "mean_difference": 0.09, "mean_absolute_difference_as_percent_of_the_mean_size": 3.2, "mean_absolute_difference_in_changes_between_members_as_percent_of_their_mean_size": 7.2}, "RPBE-D3 against RPA+rSE": {"on_each_member's_sign": {"agree": 3, "disagree": 0}, "on_each_pair's_order": {"agree": 3, "disagree": 0}, "mean_difference": -0.0967, "mean_absolute_difference_as_percent_of_the_mean_size": 6.5, "mean_absolute_difference_in_changes_between_members_as_percent_of_their_mean_size": 32.3}, "HSE06-D3 against RPA+rSE": {"on_each_member's_sign": {"agree": 3, "disagree": 0}, "on_each_pair's_order": {"agree": 3, "disagree": 0}, "mean_difference": -0.443, "mean_absolute_difference_as_percent_of_the_mean_size": 15.7, "mean_absolute_difference_in_changes_between_members_as_percent_of_their_mean_size": 9.0}, "ωB97M-V against RPA+rSE": {"on_each_member's_sign": {"agree": 3, "disagree": 0}, "on_each_pair's_order": {"agree": 3, "disagree": 0}, "mean_difference": -0.29, "mean_absolute_difference_as_percent_of_the_mean_size": 10.2, "mean_absolute_difference_in_changes_between_members_as_percent_of_their_mean_size": 7.2}}}]}